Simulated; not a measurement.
{"subject": "Diffusion of Cl in place of Al, with one Al vacancy, along the Σ3 (112)[1-10] symmetric tilt boundary of RhAl (CsCl type)", "series": ["Vacancies, alone or with a guest, diffusing along the Σ3 (112)[1-10] symmetric tilt boundary of RhAl (CsCl type), in which the moving element changes", "Diffusion of Cl in place of Al, with one Al vacancy, along grain boundaries of RhAl (CsCl type), in which the boundary changes"], "method": "Plane-wave PAW r²SCAN, at a cutoff of 450 eV, with no spin–orbit coupling, zero-point energy, tunnelling or entropy. The periodic cell has 192 sites and one defect, 9.9 Å from its images. Its size is fixed, as are the atoms at its second boundary, 14.8 Å away. The perfect crystal's cell has 128 sites, and meshes that are about as dense. The perfect crystal's lowest form was also relaxed in r²SCAN in a cell of 432 sites. That changes its lowest energy by -0.18 eV in r²SCAN, and the segregation energies count from there. PBEsol and RPBE take r²SCAN's change. The perfect crystal's barriers are still the smaller cell's. A learned potential proposed the defect's forms and the hops between them, some of several atoms at once, within about 4.5 Å of the boundary. An optimiser of ours then relaxed on r²SCAN's forces the forms that might be lowest, and the forms and saddles of the lowest routes, aiming at 0.03 eV/Å, on 4 k-points and with a Gaussian smearing of 0.25 eV. Those runs had no spin. It passed by those of the host's hops that the potential, corrected by the case's DFT results, put about 0.3 eV or more under their route's top. Hops in which atoms pass from site to site in a ring round the cell, or that take an antisite about half its width from the rest of the defect, were left out. Each relaxed hop was traced from end to end, in steps that move no atom by more than about 1 Å, so a short one may have no points but its ends and its top. No frequencies were calculated. Each energy is a single point on 22 k-points, with a search for lower electronic states, extrapolated from a smearing of 0.15 eV. There the program solves a few k-points and interpolates to the rest, and the search's trials take a coarser mesh. The other methods are such single points on r²SCAN's deciding structures, on 22 k-points, scaled to their own volume of RhAl: PBEsol (390 eV, lengths × 0.9977) and RPBE (390 eV, lengths × 1.0142). Lengths, charges and moments are r²SCAN's. A route is a chain of hops that carries Cl on without end, at least partly along the named direction, and its migration barrier is its highest point over that defect's lowest form. A guest and its vacancy or extra atom travel together, within about half the cell's width, so routes on which they part are left out. Of the host's atoms only Al was sent from site to site, so forms and routes with antisites weren't sought, though any that turned up count. They could raise or lower the barrier. Each migration barrier counts from the lowest state in its own cell, so where the boundary binds the mover it can have a higher one than the crystal and still carry more.", "known_errors": "In random cases without a gap, a second search, twice as hard and on another potential, changed the easiest direction's value by 0.03 eV on average (2% of the mean value), and by over 0.1 eV in 4 of 32, and the other direction's by 0.02 eV on average (1% of the mean value), and by over 0.1 eV in 3 of 32. In tests, mostly of metals' grain boundaries, a new search in a cell of about twice the area changed the easiest direction's value by 0.15 eV on average (8% of the mean value), and by over 0.1 eV in 7 of 12, and the other direction's by 0.13 eV on average (6% of the mean value), and by over 0.1 eV in 3 of 11. One ordered boundary or interface at 0 K isn't a real one, which is more disordered and has many routes. ", "lab_check": "Too few measurements could be compared to pass or fail our migration barriers in conducting compounds. The mean error of r²SCAN was 1.56 eV for 3 loosely measured activation energies of guests in films of TiN (205% of their size, with all of ours too high). Such measurements disagree widely, and a film may have open gaps between its grains.", "clean_boundary": {"method": "r²SCAN", "crystal": "CsCl type", "sigma": 3, "disorientation_deg": 60.0, "energy_J_m2": 0.646, "excess_volume_A": 0.18, "work_of_separation_J_m2": 3.93, "roomiest_hole_radius_A": 1.9, "roomiest_hole_radius_in_the_bulk_A": 1.67, "repeat_in_coincidence_cells": 1, "found_by": "A search of 1,212 trials on interatomic potentials, ranked by the learned PET-MAD, varied the grains' slide, the boundary's number of atoms and its repeat, at the crystal's composition. r²SCAN relaxed the lowest candidates, and this is the lowest of those that ended soundly, or the simplest that ties with it."}, "in_the_perfect_crystal": [{"defect": "Cl in place of Al, with one Al vacancy", "searched": {"PET-MAD": {"starts": 20, "forms": 4, "paths": 4}, "r²SCAN": {"forms": 2, "paths": 2}}, "forms": [{"form": "A", "Cl": {"neighbours_A": {"Rh": [2.35, 2.36, 2.36, 2.36]}, "next_atom_beyond_those_A": 3.09, "Voronoi_volume_A3": 16.2, "from_the_nearest_Al_site_A": 0.81, "Bader_charge_e": -0.5}, "emptiest_Al_site_before_it_was_emptied": {"neighbours_A": {"Rh": [2.58, 2.58, 2.58, 2.58, 2.58, 2.58, 2.58, 2.58], "Al": [2.98, 2.98, 2.98, 2.98, 2.98, 2.98]}, "next_atom_beyond_those_A": 4.21, "Voronoi_volume_A3": 13.2}, "nearest_atom_to_that_site_now_A": 2.16, "Cl_to_that_A": 2.16, "over_the_lowest_form_eV": {"r²SCAN": 0.0}}, {"form": "B", "Cl": {"neighbours_A": {"Rh": [2.58, 2.58, 2.67, 2.67, 2.68, 2.68, 2.75, 2.75], "Al": [2.93, 2.94, 2.96, 2.96, 3.04, 3.05]}, "next_atom_beyond_those_A": 4.15, "Voronoi_volume_A3": 14.2, "from_the_nearest_Al_site_A": 0.1, "Bader_charge_e": -0.52}, "emptiest_Al_site_before_it_was_emptied": {"neighbours_A": {"Rh": [2.58, 2.58, 2.58, 2.58, 2.58, 2.58, 2.58, 2.58], "Al": [2.98, 2.98, 2.98, 2.98, 2.98, 2.98]}, "next_atom_beyond_those_A": 4.21, "Voronoi_volume_A3": 13.2}, "nearest_atom_to_that_site_now_A": 2.55, "Cl_to_that_A": 4.12, "over_the_lowest_form_eV": {"r²SCAN": 0.79}}], "main_hops": [{"hop": 1, "between_forms": ["A", "A"], "atoms_that_move_A": [["Cl", 1.35]], "Cl_at_the_top": {"neighbours_A": {"Rh": [2.31, 2.32, 2.32, 2.32]}, "next_atom_beyond_those_A": 3.29, "Voronoi_volume_A3": 17.4, "Bader_charge_e": -0.51}, "top_over_its_two_ends_eV": {"r²SCAN": [0.09, 0.09]}, "top_over_the_lowest_form_eV": {"r²SCAN": 0.09}}, {"hop": 2, "between_forms": ["A", "B"], "atoms_that_move_A": [["Al", 2.89]], "Al_at_the_top": {"neighbours_A": {"Rh": [2.31, 2.31, 2.36, 2.36], "Cl": [2.5]}, "next_atom_beyond_those_A": 3.25, "Voronoi_volume_A3": 16.6, "Bader_charge_e": 2.06}, "top_over_its_two_ends_eV": {"r²SCAN": [2.28, 1.49]}, "top_over_the_lowest_form_eV": {"r²SCAN": 2.28}}], "lowest_route_in_any_direction": {"hops_in_a_repeat": 5, "repeat_A": 2.98, "highest_hop": 2, "migration_barrier_eV": {"r²SCAN": 2.28, "PBEsol": 2.15, "RPBE": 1.99}}}], "at_the_boundary": [{"defect": "Cl in place of Al, with one Al vacancy", "searched": {"PET-MAD": {"starts": 76, "forms": 57, "paths": 118}, "r²SCAN": {"forms": 8, "paths": 6, "further_tops_looked_at": 1}}, "forms": [{"form": "A", "Cl": {"height_A": 0.0, "neighbours_A": {"Rh": [2.4, 2.4, 2.55, 2.55]}, "next_atom_beyond_those_A": 3.0, "Voronoi_volume_A3": 18.2, "from_the_nearest_Al_site_A": 1.39, "Bader_charge_e": -0.49}, "emptiest_Al_site_before_it_was_emptied": {"height_A": 1.34, "neighbours_A": {"Rh": [2.56, 2.56, 2.56, 2.57, 2.6, 2.64, 2.64], "Al": [2.68, 2.93, 2.93, 2.96, 3.03, 3.03]}, "next_atom_beyond_those_A": 3.73, "Voronoi_volume_A3": 13.7}, "nearest_atom_to_that_site_now_A": 1.4, "Cl_to_that_A": 1.4, "over_the_lowest_form_eV": {"r²SCAN": 0.0}}, {"form": "B", "Cl": {"height_A": 0.23, "neighbours_A": {"Al": [2.31], "Rh": [2.34, 2.47, 2.48, 2.56]}, "next_atom_beyond_those_A": 2.98, "Voronoi_volume_A3": 17.2, "from_the_nearest_Al_site_A": 1.16, "Bader_charge_e": -0.69}, "emptiest_Al_site_before_it_was_emptied": {"height_A": 1.34, "neighbours_A": {"Rh": [2.56, 2.56, 2.56, 2.57, 2.6, 2.64, 2.64], "Al": [2.68, 2.93, 2.93, 2.96, 3.03, 3.03]}, "next_atom_beyond_those_A": 3.73, "Voronoi_volume_A3": 13.7}, "nearest_atom_to_that_site_now_A": 1.95, "Cl_to_that_A": 1.95, "over_the_lowest_form_eV": {"r²SCAN": 0.62}}, {"form": "C", "Cl": {"height_A": 0.58, "neighbours_A": {"Rh": [2.32, 2.35, 2.35, 2.46]}, "next_atom_beyond_those_A": 2.94, "Voronoi_volume_A3": 16.6, "from_the_nearest_Al_site_A": 0.79, "Bader_charge_e": -0.48}, "emptiest_Al_site_before_it_was_emptied": {"height_A": 2.48, "neighbours_A": {"Rh": [2.53, 2.53, 2.57, 2.59, 2.62, 2.62, 2.62, 2.62], "Al": [2.93, 2.93, 2.99, 2.99, 3.01, 3.03]}, "next_atom_beyond_those_A": 4.21, "Voronoi_volume_A3": 13.3}, "nearest_atom_to_that_site_now_A": 2.26, "Cl_to_that_A": 2.26, "over_the_lowest_form_eV": {"r²SCAN": 1.17}}, {"form": "D", "Cl": {"height_A": 0.04, "neighbours_A": {"Rh": [2.44, 2.44, 2.49]}, "next_atom_beyond_those_A": 2.78, "Voronoi_volume_A3": 14.9, "from_the_nearest_Al_site_A": 0.31, "Bader_charge_e": -0.49}, "emptiest_Al_site_before_it_was_emptied": {"height_A": 1.34, "neighbours_A": {"Rh": [2.56, 2.56, 2.56, 2.57, 2.6, 2.64, 2.64], "Al": [2.68, 2.93, 2.93, 2.96, 3.03, 3.03]}, "next_atom_beyond_those_A": 3.73, "Voronoi_volume_A3": 13.7}, "nearest_atom_to_that_site_now_A": 2.39, "Cl_to_that_A": 3.95, "over_the_lowest_form_eV": {"r²SCAN": 1.38}}, {"form": "E", "Cl": {"height_A": 0.77, "neighbours_A": {"Al": [2.25], "Rh": [2.4, 2.43, 2.61]}, "next_atom_beyond_those_A": 2.97, "Voronoi_volume_A3": 15.0, "from_the_nearest_Al_site_A": 0.67, "Bader_charge_e": -0.71}, "emptiest_Al_site_before_it_was_emptied": {"height_A": 0.0, "neighbours_A": {"Rh": [2.57, 2.59, 2.65, 2.65, 2.66, 2.66, 2.66, 2.66], "Al": [3.03, 3.03, 3.03, 3.03, 3.03, 3.03]}, "next_atom_beyond_those_A": 4.21, "Voronoi_volume_A3": 14.2}, "nearest_atom_to_that_site_now_A": 2.53, "Cl_to_that_A": 3.78, "over_the_lowest_form_eV": {"r²SCAN": 1.58}}, {"form": "F", "Cl": {"height_A": 0.11, "neighbours_A": {"Rh": [2.46, 2.5, 2.57, 2.7, 2.75, 2.85, 2.86, 2.89], "Al": [2.95, 3.01, 3.06, 3.07]}, "next_atom_beyond_those_A": 3.19, "Voronoi_volume_A3": 15.0, "from_the_nearest_Al_site_A": 0.26, "Bader_charge_e": -0.49}, "emptiest_Al_site_before_it_was_emptied": {"height_A": 3.73, "neighbours_A": {"Rh": [2.5, 2.57, 2.59, 2.59, 2.59, 2.59, 2.59, 2.59], "Al": [2.96, 2.97, 2.97, 2.99, 2.99, 3.0]}, "next_atom_beyond_those_A": 4.16, "Voronoi_volume_A3": 13.2}, "nearest_atom_to_that_site_now_A": 2.41, "Cl_to_that_A": 4.11, "over_the_lowest_form_eV": {"r²SCAN": 1.75}}, {"form": "G", "Cl": {"height_A": 0.09, "neighbours_A": {"Rh": [2.53, 2.54, 2.63, 2.69, 2.7, 2.79, 2.81, 2.86], "Al": [2.96, 3.05, 3.07, 3.08, 3.16, 3.18]}, "next_atom_beyond_those_A": 4.08, "Voronoi_volume_A3": 15.0, "from_the_nearest_Al_site_A": 0.19, "Bader_charge_e": -0.49}, "emptiest_Al_site_before_it_was_emptied": {"height_A": 2.48, "neighbours_A": {"Rh": [2.53, 2.53, 2.57, 2.59, 2.62, 2.62, 2.62, 2.62], "Al": [2.93, 2.93, 2.99, 2.99, 3.01, 3.03]}, "next_atom_beyond_those_A": 4.21, "Voronoi_volume_A3": 13.3}, "nearest_atom_to_that_site_now_A": 2.53, "Cl_to_that_A": 4.28, "over_the_lowest_form_eV": {"r²SCAN": 1.88}}], "main_hops": [{"hop": 1, "between_forms": ["G", "B"], "atoms_that_move_A": [["Al", 2.79], ["Cl", 1.3]], "Cl_at_the_top": {"height_A": 0.12, "neighbours_A": {"Rh": [2.35, 2.41, 2.6, 2.72, 2.88], "Al": [2.45, 2.62]}, "next_atom_beyond_those_A": 3.1, "Voronoi_volume_A3": 15.7, "Bader_charge_e": -0.7}, "top_over_its_two_ends_eV": {"r²SCAN": [0.98, 2.25]}, "top_over_the_lowest_form_eV": {"r²SCAN": 2.87}}, {"hop": 2, "between_forms": ["D", "E"], "atoms_that_move_A": [["Cl", 3.48]], "Cl_at_the_top": {"height_A": 0.09, "neighbours_A": {"Rh": [2.15, 2.17, 2.2]}, "next_atom_beyond_those_A": 2.49, "Voronoi_volume_A3": 16.5, "Bader_charge_e": -0.7}, "top_over_its_two_ends_eV": {"r²SCAN": [1.86, 1.66]}, "top_over_the_lowest_form_eV": {"r²SCAN": 3.24}}, {"hop": 3, "between_forms": ["C", "F"], "atoms_that_move_A": [["Al", 2.95]], "Al_at_the_top": {"height_A": 3.07, "neighbours_A": {"Rh": [2.3, 2.31, 2.31, 2.33]}, "next_atom_beyond_those_A": 2.95, "Voronoi_volume_A3": 17.0, "Bader_charge_e": 2.01}, "top_over_its_two_ends_eV": {"r²SCAN": [2.4, 1.82]}, "top_over_the_lowest_form_eV": {"r²SCAN": 3.57}}], "lowest_route_along_[1-10]": {"hops_in_a_repeat": 4, "repeat_A": {"[1-10]": 4.21, "[11-1]": 0.0}, "highest_hop": 1, "migration_barrier_eV": {"r²SCAN": 2.87, "PBEsol": 2.76, "RPBE": 2.53}}, "lowest_route_along_[11-1]": {"hops_in_a_repeat": 7, "repeat_A": {"[1-10]": 0.0, "[11-1]": 5.16}, "highest_hop": 3, "migration_barrier_eV": {"r²SCAN": 3.57, "PBEsol": 3.41, "RPBE": 3.16}}}], "result": {"in the perfect crystal": {"migration_barrier_eV": {"r²SCAN": 2.28, "PBEsol": 2.15, "RPBE": 1.99}}, "along [1-10]": {"migration_barrier_eV": {"r²SCAN": 2.87, "PBEsol": 2.76, "RPBE": 2.53}}, "along [11-1]": {"migration_barrier_eV": {"r²SCAN": 3.57, "PBEsol": 3.41, "RPBE": 3.16}}, "segregation_energy_eV_negative_if_bound": {"r²SCAN": -1.28, "PBEsol": -1.13, "RPBE": -1.06}, "easiest_top_over_the_lowest_state_in_the_perfect_crystal_eV": {"r²SCAN": 1.58, "PBEsol": 1.63, "RPBE": 1.47}, "easiest_direction_less_the_perfect_crystal_eV": {"r²SCAN": 0.58, "PBEsol": 0.61, "RPBE": 0.53}, "agreement": "The methods agree on the sign. In r²SCAN, PBEsol and RPBE the migration barrier is higher along the boundary. They span 0.08 eV, or 13% of the largest.", "with_the_segregation_energy_counted": {"about": "That difference plus the segregation energy is the change in the activation energy of the flux that this defect carries, while it's dilute and in equilibrium with the perfect crystal. A strongly bound one soon fills its sites, and then gains less. Another defect may carry more.", "easiest_direction_less_the_perfect_crystal_eV": {"r²SCAN": -0.7, "PBEsol": -0.53, "RPBE": -0.52}, "agreement": "The methods agree on the sign. In r²SCAN, PBEsol and RPBE that flux has a lower activation energy along the boundary. They span 0.18 eV, or 26% of the largest."}, "log10_rates": {"about": "The common logarithm of (kT/h) exp(−E/kT), per second, with that migration barrier as E. The prefactor is assumed, and entropies and correlation are left out, so it may be off by a few powers of ten. It's for a defect that is already there.", "at_100_C": {"easiest direction": {"r²SCAN": -25.9, "PBEsol": -24.4, "RPBE": -21.3, "spread": 4.6}, "perfect crystal": {"r²SCAN": -17.9, "PBEsol": -16.1, "RPBE": -14.0, "spread": 3.9}}, "at_400_C": {"easiest direction": {"r²SCAN": -8.3, "PBEsol": -7.5, "RPBE": -5.8, "spread": 2.5}, "perfect crystal": {"r²SCAN": -3.9, "PBEsol": -2.9, "RPBE": -1.8, "spread": 2.1}}}}, "structures": {"of": "Cl in place of Al, with one Al vacancy, at the boundary, relaxed in r²SCAN", "cell_A": [[8.4246, 5.159, 0.0], [-8.4246, 5.159, 0.0], [0.0, 0.0, 29.5467]], "boundary_at_z_A": 14.77, "symbols": "Rh Rh Rh Rh Rh Rh Rh Rh Rh Rh Rh Rh Al Al Al Al Al Al Al Al Al Al Al Al Rh Rh Rh Rh Rh Rh Rh Rh Rh Rh Rh Rh Rh Rh Rh Rh Rh Rh Rh Rh Rh Rh Rh Rh Rh Rh Rh Rh Rh Rh Rh Rh Rh Rh Rh Rh Rh Rh Rh Rh Rh Rh Rh Rh Rh Rh Rh Rh Rh Rh Rh Rh Rh Rh Rh Rh Rh Rh Rh Rh Rh Rh Rh Rh Rh Rh Rh Rh Rh Rh Rh Rh Rh Rh Rh Rh Rh Rh Rh Rh Rh Rh Rh Rh Al Al Al Al Al Al Al Al Al Al Al Al Al Al Al Al Al Al Al Al Al Al Al Al Al Al Al Al Al Al Al Al Al Al Al Al Al Al Al Al Al Al Al Al Al Al Al Al Al Al Al Al Al Al Al Al Al Al Al Al Al Al Al Al Al Al Al Al Al Al Al Al Al Al Al Al Al Al Al Al Al Al Cl", "lowest_form_A": [[-2.11, 7.79, 0.0], [-4.21, 9.49, 1.37], [-4.21, 9.49, 28.17], [2.11, 2.63, 0.0], [0.0, 4.33, 1.37], [0.0, 4.33, 28.17], [2.11, 7.79, 0.0], [0.0, 9.49, 1.37], [0.0, 9.49, 28.17], [6.32, 7.79, 0.0], [4.21, 9.49, 1.37], [4.21, 9.49, 28.17], [-2.11, 5.2, 0.0], [-4.21, 6.93, 1.34], [-4.21, 6.93, 28.21], [2.11, 0.04, 0.0], [0.0, 1.77, 1.34], [0.0, 1.77, 28.21], [2.11, 5.2, 0.0], [0.0, 6.93, 1.34], [0.0, 6.93, 28.21], [6.32, 5.2, 0.0], [4.21, 6.93, 1.34], [4.21, 6.93, 28.21], [-2.11, 6.06, 2.51], [-4.21, 7.75, 3.78], [-2.11, 9.47, 4.96], [-4.21, 6.02, 6.19], [-2.11, 7.74, 7.4], [-4.21, 9.46, 8.61], [-2.09, 6.0, 9.82], [-4.21, 7.71, 11.02], [-2.08, 9.44, 12.27], [-4.21, 6.0, 13.41], [-1.87, 7.64, 14.77], [-4.21, 6.0, 16.14], [-2.08, 9.44, 17.28], [-4.21, 7.71, 18.53], [-2.09, 6.0, 19.73], [-4.21, 9.46, 20.94], [-2.1, 7.74, 22.15], [-4.21, 6.02, 23.36], [-2.1, 9.47, 24.59], [-4.21, 7.75, 25.77], [-2.11, 6.06, 27.03], [2.11, 0.9, 2.51], [0.0, 2.59, 3.78], [2.11, 4.31, 4.96], [0.0, 0.86, 6.18], [2.11, 2.58, 7.4], [0.01, 4.3, 8.6], [2.09, 0.84, 9.82], [-0.01, 2.56, 11.0], [2.09, 4.28, 12.27], [-0.01, 0.84, 13.4], [1.87, 2.48, 14.77], [-0.01, 0.84, 16.15], [2.09, 4.28, 17.28], [-0.01, 2.56, 18.55], [2.1, 0.84, 19.73], [0.01, 4.3, 20.95], [2.11, 2.58, 22.15], [0.0, 0.86, 23.37], [2.11, 4.31, 24.59], [0.0, 2.59, 25.77], [2.11, 0.9, 27.03], [2.11, 6.05, 2.51], [0.0, 7.75, 3.78], [2.11, 9.47, 4.96], [0.0, 6.02, 6.18], [2.11, 7.74, 7.38], [-0.0, 9.45, 8.6], [2.12, 6.01, 9.81], [0.02, 7.72, 11.0], [2.11, 9.44, 12.26], [0.02, 6.0, 13.4], [2.1, 7.71, 14.77], [0.02, 6.0, 16.15], [2.11, 9.44, 17.29], [0.02, 7.72, 18.55], [2.12, 6.01, 19.74], [-0.0, 9.46, 20.95], [2.11, 7.74, 22.16], [0.0, 6.02, 23.37], [2.11, 9.47, 24.59], [0.0, 7.75, 25.77], [2.11, 6.05, 27.04], [6.32, 6.05, 2.51], [4.21, 7.75, 3.78], [6.32, 9.47, 4.96], [4.21, 6.02, 6.18], [6.32, 7.74, 7.38], [4.22, 9.46, 8.6], [6.31, 6.01, 9.81], [4.22, 7.73, 10.99], [6.32, 9.44, 12.26], [4.22, 6.06, 13.43], [6.33, 7.71, 14.77], [4.22, 6.06, 16.12], [6.32, 9.44, 17.29], [4.22, 7.73, 18.56], [6.31, 6.01, 19.73], [4.22, 9.46, 20.95], [6.32, 7.74, 22.16], [4.22, 6.02, 23.37], [6.32, 9.47, 24.59], [4.21, 7.75, 25.77], [6.32, 6.05, 27.04], [-2.11, 8.62, 2.48], [-4.21, 5.18, 3.73], [-2.11, 6.89, 4.95], [-4.21, 8.61, 6.19], [-2.1, 5.16, 7.4], [-4.21, 6.88, 8.64], [-2.11, 8.59, 9.85], [-4.21, 10.26, 11.12], [-2.1, 6.89, 12.28], [-2.1, 10.29, 14.77], [-2.1, 6.9, 17.26], [-4.21, 10.26, 18.42], [-2.11, 8.59, 19.69], [-4.21, 6.88, 20.91], [-2.1, 5.16, 22.15], [-4.21, 8.61, 23.36], [-2.11, 6.89, 24.59], [-4.21, 5.18, 25.81], [-2.11, 8.62, 27.06], [2.11, 3.46, 2.48], [0.0, 0.02, 3.73], [2.11, 1.73, 4.95], [0.0, 3.45, 6.18], [2.11, 0.0, 7.4], [-0.0, 1.71, 8.6], [2.12, 3.43, 9.86], [0.03, 5.14, 11.06], [2.11, 1.74, 12.28], [-0.02, 3.42, 13.42], [2.11, 5.13, 14.77], [-0.02, 3.42, 16.13], [2.11, 1.74, 17.26], [0.03, 5.14, 18.49], [2.12, 3.43, 19.69], [-0.0, 1.71, 20.94], [2.11, 0.0, 22.15], [0.0, 3.45, 23.36], [2.11, 1.73, 24.59], [0.0, 0.02, 25.82], [2.11, 3.46, 27.06], [2.11, 8.62, 2.48], [0.0, 5.18, 3.73], [2.11, 6.89, 4.95], [-0.0, 8.6, 6.18], [2.11, 5.16, 7.4], [0.01, 6.87, 8.6], [2.11, 8.59, 9.83], [-0.02, 10.3, 11.06], [2.12, 6.86, 12.3], [0.03, 8.58, 13.42], [2.08, 10.25, 14.77], [0.03, 8.58, 16.13], [2.12, 6.86, 17.25], [-0.02, 10.3, 18.49], [2.11, 8.6, 19.72], [0.01, 6.87, 20.94], [2.11, 5.16, 22.15], [0.0, 8.61, 23.36], [2.11, 6.89, 24.6], [0.0, 5.18, 25.82], [2.11, 8.62, 27.06], [6.32, 8.62, 2.48], [4.21, 5.18, 3.73], [6.32, 6.89, 4.95], [4.21, 8.61, 6.18], [6.32, 5.16, 7.4], [4.22, 6.87, 8.6], [6.32, 8.59, 9.83], [4.22, 10.31, 11.05], [6.31, 6.86, 12.3], [4.22, 8.56, 13.43], [6.35, 10.25, 14.77], [4.22, 8.56, 16.12], [6.31, 6.86, 17.25], [4.22, 10.31, 18.5], [6.32, 8.59, 19.72], [4.22, 6.87, 20.94], [6.32, 5.16, 22.15], [4.21, 8.61, 23.37], [6.32, 6.89, 24.6], [4.21, 5.18, 25.82], [6.32, 8.62, 27.06], [-4.21, 8.15, 14.77]], "top_of_the_easiest_route_A": [[-2.11, 7.79, 0.0], [-4.21, 9.49, 1.37], [-4.21, 9.49, 28.17], [2.11, 2.63, 0.0], [0.0, 4.33, 1.37], [0.0, 4.33, 28.17], [2.11, 7.79, 0.0], [0.0, 9.49, 1.37], [0.0, 9.49, 28.17], [6.32, 7.79, 0.0], [4.21, 9.49, 1.37], [4.21, 9.49, 28.17], [-2.11, 5.2, 0.0], [-4.21, 6.93, 1.34], [-4.21, 6.93, 28.21], [2.11, 0.04, 0.0], [0.0, 1.77, 1.34], [0.0, 1.77, 28.21], [2.11, 5.2, 0.0], [0.0, 6.93, 1.34], [0.0, 6.93, 28.21], [6.32, 5.2, 0.0], [4.21, 6.93, 1.34], [4.21, 6.93, 28.21], [-2.11, 6.06, 2.5], [-4.21, 7.76, 3.77], [-2.1, 9.48, 4.94], [-4.21, 6.03, 6.16], [-2.1, 7.76, 7.36], [-4.21, 9.48, 8.56], [-2.1, 6.02, 9.79], [-4.26, 7.74, 10.91], [-2.04, 9.6, 12.08], [-4.29, 5.82, 13.49], [-1.93, 7.48, 14.99], [-4.2, 5.95, 16.2], [-2.09, 9.39, 17.39], [-4.21, 7.7, 18.57], [-2.09, 5.98, 19.76], [-4.2, 9.44, 20.97], [-2.1, 7.72, 22.18], [-4.21, 6.01, 23.38], [-2.1, 9.46, 24.6], [-4.21, 7.74, 25.78], [-2.1, 6.05, 27.04], [2.11, 0.9, 2.51], [0.0, 2.6, 3.77], [2.11, 4.32, 4.94], [0.0, 0.88, 6.16], [2.11, 2.59, 7.37], [0.01, 4.31, 8.58], [2.11, 0.86, 9.8], [0.02, 2.59, 10.97], [2.11, 4.29, 12.24], [0.04, 0.86, 13.38], [2.07, 2.54, 14.81], [0.03, 0.82, 16.15], [2.14, 4.24, 17.3], [0.01, 2.55, 18.57], [2.11, 0.83, 19.74], [0.01, 4.28, 20.97], [2.11, 2.56, 22.17], [0.01, 0.85, 23.38], [2.11, 4.3, 24.6], [0.0, 2.59, 25.78], [2.11, 0.89, 27.04], [2.11, 6.06, 2.51], [0.0, 7.76, 3.77], [2.11, 9.48, 4.94], [-0.0, 6.03, 6.17], [2.1, 7.75, 7.37], [0.0, 9.48, 8.57], [2.1, 6.02, 9.79], [0.01, 7.74, 10.98], [2.1, 9.43, 12.24], [-0.0, 6.0, 13.42], [2.06, 7.71, 14.78], [0.05, 5.94, 16.18], [2.13, 9.4, 17.31], [0.03, 7.7, 18.57], [2.12, 5.99, 19.74], [0.01, 9.44, 20.96], [2.12, 7.72, 22.18], [0.01, 6.01, 23.38], [2.11, 9.46, 24.6], [0.0, 7.74, 25.78], [2.11, 6.05, 27.04], [6.32, 6.06, 2.5], [4.21, 7.76, 3.77], [6.32, 9.49, 4.95], [4.21, 6.03, 6.15], [6.32, 7.77, 7.35], [4.2, 9.46, 8.58], [6.32, 6.07, 9.74], [4.2, 7.75, 10.96], [6.32, 9.44, 12.25], [4.23, 6.07, 13.28], [6.35, 7.71, 14.78], [4.24, 6.01, 16.22], [6.33, 9.4, 17.32], [4.22, 7.71, 18.56], [6.33, 6.0, 19.76], [4.22, 9.44, 20.96], [6.33, 7.73, 22.18], [4.22, 6.01, 23.38], [6.32, 9.46, 24.6], [4.22, 7.74, 25.78], [6.32, 6.05, 27.04], [-2.11, 8.62, 2.48], [-4.21, 5.18, 3.72], [-2.1, 6.9, 4.94], [-4.21, 8.62, 6.16], [-2.11, 5.18, 7.41], [-4.2, 6.87, 8.57], [-2.1, 8.59, 9.83], [-4.23, 10.3, 11.0], [-3.28, 7.84, 13.05], [-4.26, 8.44, 16.08], [-2.1, 6.81, 17.35], [-4.2, 10.27, 18.52], [-2.09, 8.58, 19.74], [-4.21, 6.86, 20.96], [-2.1, 5.14, 22.18], [-4.21, 8.59, 23.38], [-2.1, 6.88, 24.61], [-4.21, 5.17, 25.82], [-2.1, 8.62, 27.07], [2.11, 3.46, 2.48], [0.0, 0.03, 3.72], [2.11, 1.74, 4.94], [0.0, 3.46, 6.17], [2.11, 0.01, 7.38], [0.0, 1.73, 8.58], [2.1, 3.46, 9.82], [-0.01, 5.18, 11.07], [2.14, 1.74, 12.33], [0.02, 3.42, 13.42], [2.06, 5.12, 14.72], [0.02, 3.38, 16.11], [2.09, 1.67, 17.26], [0.02, 5.11, 18.52], [2.12, 3.41, 19.73], [0.01, 1.7, 20.96], [2.11, -0.01, 22.17], [0.01, 3.44, 23.38], [2.11, 1.72, 24.61], [0.0, 0.01, 25.82], [2.11, 3.46, 27.07], [2.11, 8.62, 2.48], [-0.0, 5.18, 3.72], [2.1, 6.9, 4.94], [0.0, 8.62, 6.16], [2.1, 5.17, 7.38], [-0.01, 6.89, 8.6], [2.08, 8.6, 9.83], [0.05, 10.33, 11.0], [2.07, 6.87, 12.29], [-0.07, 8.55, 13.41], [2.06, 10.27, 14.78], [0.03, 8.56, 16.13], [2.12, 6.84, 17.25], [0.01, 10.28, 18.51], [2.12, 8.57, 19.73], [0.01, 6.86, 20.96], [2.11, 5.14, 22.17], [0.01, 8.6, 23.38], [2.11, 6.88, 24.61], [0.0, 5.17, 25.82], [2.11, 8.62, 27.07], [6.32, 8.62, 2.48], [4.21, 5.18, 3.72], [6.32, 6.9, 4.94], [4.21, 8.62, 6.17], [6.32, 5.18, 7.37], [4.21, 6.89, 8.58], [6.32, 8.62, 9.82], [4.24, 10.33, 11.06], [6.36, 6.95, 12.26], [4.21, 8.5, 13.4], [6.34, 10.2, 14.75], [4.22, 8.53, 16.1], [6.36, 6.83, 17.26], [4.22, 10.27, 18.53], [6.33, 8.57, 19.73], [4.22, 6.86, 20.96], [6.33, 5.15, 22.17], [4.22, 8.59, 23.38], [6.32, 6.88, 24.61], [4.22, 5.17, 25.82], [6.32, 8.62, 27.07], [-2.86, 9.87, 14.66]]}, "run_times": ["search for forms and paths on the learned potential PET-MAD (191 atoms): 1,789 s on 16 vCPUs (Intel Xeon).", "r²SCAN relaxations of forms, paths and saddles in the DFT code, 19 runs (127 to 191 atoms): 213 to 3,970 s each on 8 vCPUs (AMD EPYC, AMD EPYC 9755, Intel Xeon).", "search for forms and paths on the learned potential PET-MAD, 8 runs (127 to 191 atoms): 5 to 379 s each on 8 vCPUs (AMD EPYC, Intel Xeon).", "r²SCAN single point, with a search for lower electronic states, in the DFT code, 17 runs (127 to 432 atoms): 33 to 135 s each on one H100.", "PBEsol stresses of the perfect crystal, for its lattice, in the DFT code (2 atoms): 10 s on 16 vCPUs (AMD EPYC).", "PBEsol single point, with a search for lower electronic states, in the DFT code, 7 runs (127 to 192 atoms): 19 to 30 s each on one H100.", "RPBE stresses of the perfect crystal, for its lattice, in the DFT code (2 atoms): 8 s on 16 vCPUs (AMD EPYC).", "RPBE single point, with a search for lower electronic states, in the DFT code, 7 runs (127 to 192 atoms): 19 to 37 s each on one H100.", "r²SCAN single point, with a search for lower electronic states, in the DFT code, 2 runs (128 to 192 atoms): 207 to 923 s each on 16 vCPUs (AMD EPYC).", "r²SCAN relaxation (127 atoms): 154 s on 8 vCPUs (AMD EPYC).", "r²SCAN relaxation (431 atoms): 17 s on one H100."]}